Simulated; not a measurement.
{"film": "amorphous In–Ga–Zn oxide (In:Ga:Zn = 2:1:2)", "defect": "one added F", "series": "Added F atoms in amorphous In–Ga–Zn oxide (In:Ga:Zn = 2:1:2), from site to site", "method": "Plane-wave PAW DFT in our DFT code, at the one k-point (¼, ¼, ¼) and at the film's own fixed lattice. r²SCAN found the structures, with the middle of a smooth cutoff at 330 eV in the searches and then at 540 eV. HSE06, DD-PBE0 and HISS are single points at those structures, at 510 eV. DD-PBE0 has 1/ε∞ = 0.265 of exact exchange, by the film's calculated ε∞, and HISS is a double range-separated hybrid. An even number of electrons was relaxed without spin, and then tested for a lower magnetic state in r²SCAN, but not in the hybrids. \"HSE06, relaxed\" is no single point, but has each structure converged again in HSE06. At each charge DFT relaxed starting structures about the site. Where a first round of those gave a form of the wanted sort, with an even number of electrons, a learned potential proposed more. The lowest form of that sort was taken, which needn't be the lowest in the cell. Where hops were searched, it then settled, step by step, into any lower minimum that it reaches with its charge kept, either over less than 0.2 eV or, if that minimum is no hop away, by a way no higher than its lowest hop. The film wasn't annealed about it. Only the ion F⁻ was searched, between the film's atoms or in the place of an O that it pushes out. The first starts lay within about 3.5 Å of the chosen O, and were followed wherever they relaxed to. A hop moves the defect by over 1.5 Å, or changes which anions are bonded to each other. It keeps its charge all the way, and in r²SCAN has a barrier back of at least 0.15 eV. Ways on which the charge leaves for a band weren't aimed at, and don't count. A move of under 2.5 Å counts only if the ion both loses a metal and gains one. Changing places with an O was hardly searched. A hop may only cross the void that it's in, and leaving that can take several times as much, so the lowest doesn't show how mobile it is. A hop's barrier is r²SCAN's highest saddle over the start, with no zero-point energy or correction for images. Where it has several, those within 0.1 eV of that one were tested too, and some lower ones, as where its prefactor is large. Its rate adds the waiting time over any of them that lengthens the wait by a quarter or more in some method. An untested one may still be the slowest. A rate is along that one way, and counts no time in any minimum but the start. A hop's end may fall further. A single hop may be undone, so these aren't the activation energies of diffusion. Climbing-image nudged elastic bands (NEBs) ran towards the likeliest neighbouring minima. A saddle was sought at each hump, and any that converged was relaxed down both sides, until saddles, or NEBs with no hump, joined the two ends, or a few rounds had run. The lowest hops found are given, with each sort of end in turn. Rates are from harmonic transition-state theory with quantum modes and no thermal expansion, times Skodje and Truhlar's tunnelling factor for a parabolic barrier. A prefactor is one saddle's rate divided by exp(−barrier/kT), so it includes the zero-point energy, which the barrier leaves out. Every method's rate has r²SCAN's prefactor, in which any other mode within 15 cm⁻¹ of zero counts as 15. The modes are the whole cell's, at the lower cutoff. Structures and charges are r²SCAN's. A way that was still unjoined after a few rounds of NEBs was dropped, unless those put it under every joined hop, in which case more were run. In, Ga and Zn count as bonded to O, F or N within 2.65, 2.35 and 2.5 Å, and to Cl within 0.35 more. Two anions are bonded within 2.1 Å, or 2.3 with Cl. A metal's count of O leaves out an added O₂. Its bond to O is broken or made if it passes that length by 0.15 Å on both sides.", "film's_making": "The film is modelled by 7 cubic, periodic and stoichiometric cells of 161 atoms, with no surface and no hydrogen of their own. A learned potential cooled each from a melt, at 10 K/ps from 1,900 to 700 K, at no pressure. 1 more of this film's cells was dropped for beginning to crystallise. r²SCAN relaxed the cells to zero pressure, though a cube keeps a shear stress of about 1 GPa, and aged them: it put a vacancy (neutral, and +2) or a proton at each O, or a hydride beside each metal atom, relaxed, undid that and relaxed again, and kept any form that was over 0.04 eV lower with no O–O or metal–metal bond. A wider search can still find lower ones. A sputtered or ALD film isn't made so, and its structure may differ.", "known_errors": "At 14 sites of seven such defects in two compositions, r²SCAN's search was repeated with about twice the starts and paths. Two, of F and Cl in an O's place, found lower starts and hadn't ended. Of the others' 14 lowest barriers, eight stayed within 0.05 eV, and six fell, by 3 to 23%, so a lower hop is often missed. Converged again in cells four times as large, in r²SCAN at the lower cutoff, 13 barriers moved by 0.06 eV (root mean square; 4% of their mean), and one of them by about 20%. Another, which moves 26 atoms, didn't converge there. At the same structures, 94 r²SCAN barriers, none of them O₂'s, differed in VASP by 0.05 eV (root mean square; 4% of their mean), and the oxide ion's by 9%. Against the RPA at the same structures, 131 barriers of F, Cl, N₂ and the oxide ion differed by 8% in r²SCAN, 4% in HSE06, 5% in DD-PBE0 and 14% in HISS (root mean squares, over their mean of 1.3 eV). These defects' prefactors weren't tested, and nor was the harmonic approximation.", "lab_check": "We know of no measured barrier or rate that is surely this defect's, so these values are unchecked.", "cell": {"atoms": "In28 Ga14 Zn28 O91", "side_Å": 12.72, "film's_density_g/cm³": 6.03}, "site": "cell 4, site 157, an O that was chosen at random, apart from its cell's others, though its defect then led to a lower form of the cell", "charges": [{"charge": "−1", "start": {"it_is": "a fluoride ion", "its_anions": [{"atom": "F", "its_metals_(and_how_many_O_each_has)": "Zn at 2.03 Å (4 O), Zn at 2.10 Å (3 O), In at 2.46 Å (5 O)", "Bader_charge_e": -0.82}]}, "search": "42 relaxations at neighbouring places, 37 NEBs and 37 saddles, some of which may be the same", "hops": [{"hop": "F moves to another place", "its_move_Å": 1.99, "its_metals": {"kept": "Zn", "lost": "InZn", "gained": "InGaZn"}, "saddles_on_the_way": 1, "film's_change": {"furthest_move": "F by 1.99 Å", "move_over_0.5_Å": "1 F and 3 O", "bonds_broken": "1 In–O and 2 Zn–O", "bonds_made": "2 Zn–O"}, "saddle": {"its_unstable_mode_moves_most": "O", "its_anions": [{"atom": "F", "its_metals_(and_how_many_O_each_has)": "Zn at 2.17 Å (3 O), Ga at 2.17 Å (4 O), Zn at 2.28 Å (4 O), In at 2.47 Å (5 O)", "Bader_charge_e": -0.83}], "moving_O's_metals": "Ga at 1.79 Å (4 O), Zn at 1.88 Å (4 O), In at 2.05 Å (5 O)", "atoms_within_3.5_Å_of_the_moving_O_xyz": "O 0.00 0.00 0.00; Ga 0.90 1.55 -0.01; Zn 0.14 -1.36 -1.29; In -1.12 -0.94 1.43; O -0.60 -2.54 0.18; O -0.14 2.51 1.21; F -1.68 -0.38 -2.25; O 2.36 1.21 1.06; O 0.79 2.16 -1.73; Zn -2.02 1.77 1.17; Zn -1.23 1.74 -2.20; O 1.53 -0.64 -2.62; O -2.51 1.74 -0.78; O -0.86 0.51 3.02; Zn 3.11 -0.63 0.55; O -3.04 -0.13 1.13", "imaginary_wavenumber_cm⁻¹": 66}, "end": {"it_is": "a fluoride ion", "its_anions": [{"atom": "F", "its_metals_(and_how_many_O_each_has)": "Zn at 2.11 Å (4 O), Ga at 2.17 Å (4 O), In at 2.31 Å (5 O), Zn at 2.39 Å (4 O)", "Bader_charge_e": -0.82}]}, "end_over_the_start_eV": {"r²SCAN": 0.19, "HSE06": 0.18, "DD-PBE0": 0.18, "HISS": 0.18, "HSE06, relaxed": 0.18}, "barrier_eV": {"r²SCAN": 0.35, "HSE06": 0.35, "DD-PBE0": 0.36, "HISS": 0.4, "HSE06, relaxed": 0.35}, "barrier's_range_across_methods": {"eV": 0.05, "percent_of_their_mean": 14}, "zero-point_change_eV": -0.03, "rates": {"100 °C": {"prefactor_THz": 60.0, "log10_of_the_rate_per_second": {"r²SCAN": 9.0, "HSE06": 9.0, "DD-PBE0": 9.0, "HISS": 8.4, "HSE06, relaxed": 9.1}, "range_in_decades": 0.7}, "250 °C": {"prefactor_THz": 57.0, "log10_of_the_rate_per_second": {"r²SCAN": 10.4, "HSE06": 10.4, "DD-PBE0": 10.3, "HISS": 10.0, "HSE06, relaxed": 10.4}, "range_in_decades": 0.5}, "400 °C": {"prefactor_THz": 56.0, "log10_of_the_rate_per_second": {"r²SCAN": 11.1, "HSE06": 11.1, "DD-PBE0": 11.1, "HISS": 10.8, "HSE06, relaxed": 11.2}, "range_in_decades": 0.4}}}, {"hop": "F moves to another place", "its_move_Å": 3.61, "its_metals": {"kept": "none", "lost": "InZn2", "gained": "InGaZn"}, "saddles_on_the_way": 1, "film's_change": {"furthest_move": "F by 3.61 Å", "move_over_0.5_Å": "1 F, 3 O and 2 Zn", "bonds_broken": "1 Ga–O and 3 Zn–O", "bonds_made": "3 Zn–O"}, "saddle": {"its_unstable_mode_moves_most": "F", "its_anions": [{"atom": "F", "its_metals_(and_how_many_O_each_has)": "Ga at 1.98 Å (4 O), Ga at 2.12 Å (4 O), Zn at 2.36 Å (4 O), Zn at 2.49 Å (3 O)", "Bader_charge_e": -0.82}], "atoms_within_3.5_Å_of_the_moving_F_xyz": "F 0.00 0.00 0.00; Ga 0.04 1.06 1.66; Ga 0.46 0.28 -2.05; Zn -0.06 -2.15 0.96; O -0.18 -0.68 2.34; Zn -1.83 1.62 -0.44; O 1.53 -1.14 -1.67; O -0.26 2.48 0.44; O -1.34 0.80 -2.08; O -0.85 -2.73 -0.75; O 1.81 1.60 -1.77; Zn 2.17 -0.78 2.21; Ga 0.42 -2.50 -2.11; O 1.61 1.15 2.64; Zn 1.45 2.97 -0.42", "imaginary_wavenumber_cm⁻¹": 77}, "end": {"it_is": "a fluoride ion", "its_anions": [{"atom": "F", "its_metals_(and_how_many_O_each_has)": "Ga at 2.01 Å (4 O), Zn at 2.03 Å (4 O), In at 2.31 Å (5 O)", "Bader_charge_e": -0.8}]}, "end_over_the_start_eV": {"r²SCAN": 0.48, "HSE06": 0.49, "DD-PBE0": 0.49, "HISS": 0.49, "HSE06, relaxed": 0.48}, "barrier_eV": {"r²SCAN": 1.52, "HSE06": 1.5, "DD-PBE0": 1.51, "HISS": 1.52, "HSE06, relaxed": 1.48}, "barrier's_range_across_methods": {"eV": 0.04, "percent_of_their_mean": 2}, "zero-point_change_eV": -0.01, "rates": {"100 °C": {"prefactor_THz": 50.0, "log10_of_the_rate_per_second": {"r²SCAN": -6.8, "HSE06": -6.6, "DD-PBE0": -6.7, "HISS": -6.8, "HSE06, relaxed": -6.3}, "range_in_decades": 0.5}, "250 °C": {"prefactor_THz": 52.0, "log10_of_the_rate_per_second": {"r²SCAN": -0.9, "HSE06": -0.7, "DD-PBE0": -0.8, "HISS": -0.9, "HSE06, relaxed": -0.6}, "range_in_decades": 0.3}, "400 °C": {"prefactor_THz": 53.0, "log10_of_the_rate_per_second": {"r²SCAN": 2.4, "HSE06": 2.5, "DD-PBE0": 2.4, "HISS": 2.4, "HSE06, relaxed": 2.6}, "range_in_decades": 0.3}}}], "barriers_of_the_other_hops_that_were_found,_in_r²SCAN_at_the_lower_cutoff_eV": [1.82, 2.24], "notes": ["While its hops were searched, it settled 0.19 eV under the first search's lowest form, in r²SCAN, and they start from there.", "r²SCAN's search also met a minimum 0.27 eV under the start, with the defect 3.8 Å away and 4 of the atoms moved by over 0.5 Å."]}], "note_on_the_runs": "A run of rough relaxations has up to four, with the time of all and the steps of the longest.", "run_times": ["rough r²SCAN relaxations of a search, in our DFT code, 24 runs (162 atoms): 83 to 2,497 s each on 4 vCPUs (AMD EPYC, Intel Xeon).", "rough r²SCAN bands, with their saddles and descents, in our DFT code, 64 runs (162 atoms): 184 to 6,306 s each on 4 vCPUs (AMD EPYC, Intel Xeon).", "r²SCAN saddle search and single point, in our DFT code, 2 runs (162 atoms): 171 to 192 s each on 8 vCPUs (AMD EPYC).", "single points in HSE06, DD-PBE0, HISS, with the search for lower states, in our DFT code, 4 runs (162 atoms): 38 to 51 s each on one H100.", "HSE06 saddle search and single point, in our DFT code, 2 runs (162 atoms): 31 to 33 s each on one H100.", "r²SCAN relaxation and single point, in our DFT code, 2 runs (162 atoms): 160 to 165 s each on 8 vCPUs (AMD EPYC).", "HSE06 relaxation and single point, in our DFT code, 2 runs (162 atoms): 24 to 25 s each on one H100.", "the whole cell's rough r²SCAN force constants, by finite differences, in our DFT code, 3 runs (162 atoms): 186 to 221 s each on one H100."]}